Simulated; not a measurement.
{"formula": "Y12Al7P", "space_group": "I4/mcm", "property": "magnetic ground state among collinear orders", "method": {"name": "r²SCAN", "program": "dft", "known_error": "On metals with no moment on V to Ni or in an f shell in our tests, it told rightly whether a magnet has a net moment or is an antiferromagnet in 4 of 7, gave moments to 7 of 18 that have no magnetic order, and made weak magnets' moments several times too large. Its competing phases and elements may have used any of our builds. Put on one zero, their energies agreed within 0.13 meV per atom in nine of ten, but about one magnetic run in fifty ended in another state."}, "notes": ["The moments are spins alone, and a site's is that within a sphere whose radius is about 0.4 of its atom's shortest bond.", "A label such as Y2 counts that element's sites, in the structure's order.", "The polarisation is averaged over about 0.1 eV."], "caution": "Some of these results are doubtful; see the notes after them.", "structure": {"cell": {"a": 11.628, "c": 15.321}, "sites": [["Y", "8g", 0, 0.5, 0.1467], ["Y", "8h", 0.1714, 0.6714, 0], ["Y", "32m", 0.0642, 0.1984, 0.1379], ["Al", "4c", 0, 0, 0], ["Al", "8h", 0.3793, 0.8793, 0], ["Al", "16l", 0.1785, 0.6785, 0.2033], ["P", "4a", 0, 0, 0.25]], "relaxed_in": "r²SCAN", "starting_structure": "a guess, made by putting other elements into another crystal's structure, and relaxing or resizing it with learned potentials"}, "values": {"magnetic_order": "ferromagnetic", "kind_of_order_is_decided_in_this_method": false, "net_moment_μB_per_formula_unit": 1.16, "magnetisation_T": 0.026, "site_moments_μB": {"Y2": 0.08, "Y3": 0.04, "Al1": -0.07}, "spin_polarisation_at_fermi_level_percent": 19, "list_of_orders": [{"order": "parallel spins", "energy_meV_per_magnetic_atom": 0}, {"order": "no moments", "energy_meV_per_magnetic_atom": 3.9}]}, "ground_state": {"method": "r²SCAN", "program": "dft", "energy_above_hull_meV_per_atom": 3}, "notes_on_the_results": {"notes": ["By their coarse meshes of k-points, the list's energies can be several meV off.", "The magnetic order is undecided, since the lowest states are too close to rank with confidence. One of them has no moments, and the values are for another. DFT often gives a metal weak moments that the real one lacks, so this one's may not be real.", "No state is clearly lower than this one, of those found from seven collinear starts. The list's distances and energies, per magnetic atom, are from rougher runs with fewer k-points, on the structure relaxed from parallel spins. With the full k-points, and relaxed only where that promised a gain, the best other state lies 3.7 meV per magnetic atom higher. One rougher run, whose opposed spins are slight within the atomic spheres, ended 0.7 meV per magnetic atom below parallel spins, and isn't counted among the other states. The atoms that count as magnetic here are 5/6 of the Y."]}}